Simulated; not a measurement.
{"formula": "Ti4RuS8", "space_group": "C2/m", "property": "orbital make-up of the electronic states", "method": {"name": "r²SCAN, with Löwdin's projections of the states", "program": "our DFT code", "known_error": "In our tests on 61 crystals, our DFT code and VASP agreed within 0.05 eV on a centre and 1 point on a share nine times in ten, but another choice of orbitals often changes a share by 10 to 60% of itself, and typically moves a centre by 0.1 eV, or by 0.3 for an early metal's d and 0.7 for a metal's p."}, "notes": ["Our DFT code projects the states on free atoms' orbitals, made orthogonal by Löwdin's method, and our own script averages over energy, so counts and shares are approximate.", "A shell's centre is the mean energy of the middle 80% of its filled states, over all its element's atoms, and its marks are the means around their 10% and 90% points. Its count includes its share of the bonds, so a formally empty shell has one too.", "Energies are from the Fermi level, and states are counted down to −12 eV, or −17 for Ti 3d and S 3p. A shell may have gaps between its marks, so its centre is a mean and needn't be a level. Weight in a distant band can pull a mark far out, and the centre too.", "Densities of states are of both spins, and are converged to about 5%, except beside narrow peaks and in dips. Those at the Fermi level are averaged over about 0.1 eV, so beside a steep edge they take in its tail.", "The rest of the states lies in shells that aren't named, such as most elements' outer s, or in no orbital, as between the atoms. Most metals' empty p shells aren't projected on, so their neighbours' counts and shares take in part of that weight."], "structure": {"cell": {"a": 11.332, "b": 6.842, "c": 8.113, "beta": 133.47}, "sites": [["Ti", "4g", 0, 0.263, 0], ["Ti", "4i", 0.262, 0, 0.5078], ["Ru", "2c", 0, 0, 0.5], ["S", "4i", 0.0316, 0, 0.825], ["S", "4i", 0.4532, 0, 0.1663], ["S", "8j", 0.2054, 0.244, 0.6678]], "relaxed_in": "r²SCAN", "starting_structure": "a guess, made by putting other elements into another crystal's structure, and relaxing or resizing it with learned potentials"}, "values": {"filled_shells": {"Ti 3d": {"electrons_per_atom": 2.7, "centre_eV": -3.38, "lower_mark_eV": null, "upper_mark_eV": -0.5}, "Ru 4d": {"electrons_per_atom": 7.0, "centre_eV": -2.77, "lower_mark_eV": -5.8, "upper_mark_eV": -0.9}, "S 3p": {"electrons_per_atom": 4.5, "centre_eV": -4.01, "lower_mark_eV": -6.0, "upper_mark_eV": -2.0}}, "states_at_the_fermi_level_per_eV_per_atom": 0.41, "mean_states_per_eV_per_atom_in_ranges_from_the_fermi_level": {"−1.5 to 0 eV": 0.41, "−0.3 to 0 eV": 0.38, "0 to 0.3 eV": 0.48, "0 to 1.5 eV": 0.82}, "shares_at_the_fermi_level_percent": {"Ti 3d": 69, "S 3p": 15, "Ru 4d": 12, "the rest": 5}, "states_at_the_fermi_level_per_eV_per_atom_of_its_element": {"Ti 3d": 0.92, "Ru 4d": 0.62, "S 3p": 0.097}}, "ground_state": {"method": "r²SCAN", "program": "our DFT code", "energy_above_hull_meV_per_atom": 0, "magnetic_order": "none"}, "notes_on_the_results": {"notes": ["Part of Ti 3d lies far down, among the s bands, which pull its lower mark down to −8.4 eV, so that isn't given as a value.", "Within 1.5 eV of the Fermi level the density of states, per eV and atom and averaged over about 0.1 eV, is highest (1.53) at +1.40 eV. Within 1.5 eV of the Fermi level it is lowest (0.032) at −0.60 eV."]}, "run_times": {"this_property": ["Our DFT code, r²SCAN single point with density of states (13 atoms, 7×7×7 k-mesh, 13×13×13 k-mesh for the density of states): 69 s on 16 vCPUs (AMD EPYC)."]}}